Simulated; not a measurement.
{"property": "local vibrational modes of a defect", "host": "polar orthorhombic HfO₂", "formula": "HfO2", "defect": "C on a site of O paired with a vacancy of O", "symbol": "C_O–v_O", "charge": "+2", "space_group_of_the_host": "Pca2_1", "series": ["Local modes of C on a site of O paired with another defect, in polar orthorhombic HfO₂", "Local modes of C_O–v_O in polar orthorhombic HfO₂, by charge", "Local modes of C_O–v_O(+2) across hosts"], "method": "Every value is calculated by DFT, and not measured, in the plane-wave PAW program VASP 6.6.1, and is in the meta-GGA r²SCAN unless it's under another method's name. The cell has 96 sites, on the lattice of r²SCAN in our DFT code, with one mean-value k-point, a cutoff of 500 eV and the PAW files C_GW_new, Hf_sv_GW and O_GW_new. Its charge has a uniform background, and its forces no correction for that. Each run began with a rough one in PBEsol, from neutral atoms, whose mismatch in charge can set off a BRMIX warning there. The form and spin that it starts from were the lowest at this charge in HSE06, in a search of many sites, shapes and spins in our DFT code, on an earlier build, in which this charge is stable for some Fermi levels. That leaves out states whose carrier spreads into the host's bands. Such a search misses a lower form in about 4% of cases. r²SCAN relaxed that start, and moved the light atom (C#1) by ±0.02 Å along three axes. The other force constants began as the perfect supercell's in r²SCAN, with guessed springs for new bonds. Those that a local mode needs were then calculated, by further moves along it, until at least 95% of it lay along calculated moves. That analysis is by our own code. To compare methods, the screened hybrid HSE06 and the GGAs PBEsol and RPBE were each set to relax the defect in that cell, and to move it there along the highest of those modes, up to three (only the highest of a degenerate set), allowing for a small change in their shape. All keep that one lattice. Each method's own would change its values. There is no dispersion term, spin–orbit coupling, temperature or zero-point expansion of the lattice.", "lab_check": "For modes of heavier atoms, r²SCAN passed a check against 45 measured lines in semiconductors, with none in an oxide. It found no mode for one. Its harmonic values of the rest were 2.0% off on average and 9% at worst, and its changes between defects in one host were 8% off, with the right sign in 269 of the 270 that were over 3%. HSE06 was about 2% off, and PBEsol and RPBE 3 to 4% too low. Over both H and heavier atoms, 45 isotope shifts were 4.6% off. Most of the measured lines were read in abstracts, reviews and tables, and no mode in a gap of the host's bands was among them.", "known_error": "In 95 defects in oxides, nitrides and other crystals with wide gaps, a cell of about twice this size changed local modes by 0.5% on average and 2.6% at most, but for one that relaxed otherwise. A 2×2×2 k-mesh changed those of about 120 defects by 0.2% on average and 3% at most. Harder PAW files at 950 eV changed 115 defects' modes by 0.5% on average and 7% at most. Moving every atom changed three defects' by at most 0.2%. A mode near a band's edge can count as local in one cell and not in another, and one can be missed if it's weakly localised, above all in a gap, or if it lies mostly on a displaced neighbour. Under 1,000 cm⁻¹ HSE06's values, which come from its forces, are now and then rough. ", "definitions": "A local mode here lies outside the perfect crystal's phonon bands (over 1% above their top, or in a gap and 2.5% clear of them), and has at least 30% of its kinetic energy on the light atoms and their neighbours. The defect's other atoms may have modes of their own, which are given apart, and only where they were calculated and lie over 2% above the bands. The point group is that of the atoms within about 3 Å of the defect, to 0.05 Å. Modes that it makes degenerate are given as one, at their mean, since the cell's shape and its k-points can split them, and can lower the point group too. Wavenumbers are harmonic unless they're called anharmonic, and are for each element's commonest isotope. Whether a mode shows in infrared absorption or Raman scattering isn't calculated. A light atom's force constants and own wavenumbers are with every other atom held, along its three principal axes, and aren't lines of a spectrum. Its quartiles are those of the wavenumbers among which its kinetic energy along that axis is shared once all atoms move. Inside the host's bands these are rough, since they rest mostly on the perfect crystal's force constants, and are no sharp lines. A small v is a vacancy.", "notes": ["In the search this charge was stable over less than 0.15 eV of Fermi levels in HSE06 and not stable in r²SCAN, so it may not occur in equilibrium."], "structure_in_r²SCAN": {"shape": "One C lies between the sites, with 1 O at 1.51 Å and 4 Hf at 2.17 to 2.44 Å. A 3-fold site of O is empty, 2.01 Å from the C. A 3-fold site of O is empty, 1.01 Å from the C. The two empty sites are 2.81 Å apart.", "point_group": "C1", "atoms_Å": {"C#1": "0.000 0.000 0.000", "O#2": "-1.327 0.399 0.610", "Hf#3": "1.353 -1.284 -1.109", "Hf#4": "-0.958 -1.532 1.326", "Hf#5": "-1.310 1.548 -1.180", "Hf#6": "1.545 1.418 1.249"}, "largest_force_left_eV/Å": 0.008}, "electrons_in_r²SCAN": {"net_spin_μB": 0, "least_gap_within_one_spin_at_the_k_point_eV": 2.73, "energies_of_other_net_spins_above_it_unrelaxed_eV": {"2 μB": 2.57}}, "top_of_the_host's_phonon_bands_in_r²SCAN": "786 cm⁻¹, from the force constants of a perfect cell of 144 sites. Those lack the long-range field of the longest longitudinal optical waves, which may lie higher, or in a gap. Without that field a gap among the optical bands can also close, and a mode in it then isn't listed.", "local_modes": [{"r²SCAN_wavenumber_cm⁻¹": 889, "degeneracy": 1, "lies": "13% above the host's phonon bands", "motion": "C#1 moves to and fro between O#2 and Hf#3, lengthening one distance as it shortens the other: an asymmetric stretch.", "shares_of_its_kinetic_energy": {"C#1": 0.73, "O#2": 0.24}, "moves_for_a_longest_of_1": {"C#1": "0.78 -0.46 -0.43", "O#2": "-0.41 0.20 0.20"}, "changes_of_bonds_with_those_moves": {"C#1–O#2": 1.46, "C#1–Hf#3": -1.0, "C#1–Hf#4": 0.28, "C#1–Hf#5": 0.53}, "isotopes_in_r²SCAN": [{"change": "¹³C in place of ¹²C at C#1", "wavenumber_cm⁻¹": 864, "shift_cm⁻¹": -25.2}, {"change": "¹⁸O in place of ¹⁶O at O#2", "wavenumber_cm⁻¹": 877, "shift_cm⁻¹": -11.5}], "by_method_cm⁻¹": {"r²SCAN": 889, "HSE06": 941, "PBEsol": 922, "RPBE": 889}, "methods'_range_as_%_of_their_mean": 5.8}], "light_atoms_in_r²SCAN": [{"atom": "C#1", "neighbours_Å": {"O#2": 1.514, "Hf#3": 2.17, "Hf#4": 2.241, "Hf#5": 2.346, "Hf#6": 2.441}, "principal_axes": [{"axis": "-0.75 0.52 0.41", "force_constant_eV/Å²": 27.5, "own_wavenumber_cm⁻¹": 789, "quartiles_cm⁻¹": [670, 890, 890]}, {"axis": "-0.29 -0.82 0.50", "force_constant_eV/Å²": 15.6, "own_wavenumber_cm⁻¹": 595, "quartiles_cm⁻¹": [550, 600, 680]}, {"axis": "0.59 0.25 0.77", "force_constant_eV/Å²": 5.52, "own_wavenumber_cm⁻¹": 354, "quartiles_cm⁻¹": [300, 330, 390]}]}], "bonds_by_method_Å": {"C#1–O#2": {"r²SCAN": 1.514, "HSE06": 1.495, "PBEsol": 1.489, "RPBE": 1.516}}, "host_crystal": {"primitive_cell_Å": ["0.0000 5.0301 0.0000", "0.0000 0.0000 5.0588", "5.2461 0.0000 0.0000"], "supercell_matrices": {"96 sites": [[0, 0, 2], [1, 2, 0], [-2, 0, 1]]}}, "run_times": ["r²SCAN relaxation, force constants and local modes, in VASP, in the small cell (95 atoms): 2,832 s on 16 vCPUs (Intel Xeon).", "HSE06 relaxation and displacements, in VASP, in the small cell (95 atoms): 4,472 s on 32 vCPUs (Intel Xeon).", "PBEsol relaxation and displacements, in VASP, in the small cell (95 atoms): 1,118 s on 16 vCPUs (Intel Xeon).", "RPBE relaxation and displacements, in VASP, in the small cell (95 atoms): 1,725 s on 16 vCPUs (AMD EPYC).", "r²SCAN single point at another spin, in VASP, in the small cell (95 atoms): 251 s on 32 vCPUs (Intel Xeon)."]}